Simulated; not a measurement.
{"formula": "Sc8CuSe3", "space_group": "Pm", "property": "magnetic ground state among collinear orders", "method": {"name": "r²SCAN", "program": "dft", "known_error": "On metals with no moment on V to Ni or in an f shell in our tests, it told rightly whether a magnet has a net moment or is an antiferromagnet in 4 of 7, gave moments to 7 of 18 that have no magnetic order, and made weak magnets' moments several times too large. Its competing phases and elements may have used any of our builds. Put on one zero, their energies agreed within 0.13 meV per atom in nine of ten, but about one magnetic run in fifty ended in another state."}, "notes": ["The moments are spins alone, and a site's is that within a sphere whose radius is about 0.4 of its atom's shortest bond.", "A label such as Sc1 counts that element's sites, in the structure's order."], "caution": "Some of these results are doubtful; see the notes after them.", "structure": {"cell": {"a": 10.334, "b": 3.694, "c": 19.43, "beta": 90.52}, "sites": [["Sc", "1a", 0, 0, 0], ["Sc", "1a", 0.0009, 0, 0.501], ["Sc", "1a", 0.1345, 0, 0.2574], ["Sc", "1a", 0.2708, 0, 0.6044], ["Sc", "1a", 0.3196, 0, 0.4094], ["Sc", "1a", 0.3631, 0, 0.7969], ["Sc", "1a", 0.436, 0, 0.1551], ["Sc", "1a", 0.5752, 0, 0.6529], ["Sc", "1a", 0.6269, 0, 0.2938], ["Sc", "1a", 0.6759, 0, 0.9087], ["Sc", "1a", 0.7222, 0, 0.1011], ["Sc", "1a", 0.859, 0, 0.7548], ["Sc", "1b", 0.0623, 0.5, 0.3753], ["Sc", "1b", 0.1214, 0.5, 0.7357], ["Sc", "1b", 0.1785, 0.5, 0.1205], ["Sc", "1b", 0.2201, 0.5, 0.9262], ["Sc", "1b", 0.362, 0.5, 0.2726], ["Sc", "1b", 0.4979, 0.5, 0.5283], ["Sc", "1b", 0.4993, 0.5, 0.0289], ["Sc", "1b", 0.6332, 0.5, 0.7735], ["Sc", "1b", 0.7762, 0.5, 0.4272], ["Sc", "1b", 0.8172, 0.5, 0.6202], ["Sc", "1b", 0.8714, 0.5, 0.235], ["Sc", "1b", 0.9286, 0.5, 0.8738], ["Cu", "1a", 0.1087, 0, 0.8425], ["Cu", "1a", 0.8837, 0, 0.3425], ["Cu", "1b", 0.6147, 0.5, 0.1859], ["Se", "1a", 0.0193, 0, 0.641], ["Se", "1a", 0.287, 0, 0.0297], ["Se", "1a", 0.7116, 0, 0.5288], ["Se", "1a", 0.9805, 0, 0.1397], ["Se", "1b", 0.2125, 0.5, 0.5018], ["Se", "1b", 0.3842, 0.5, 0.6913], ["Se", "1b", 0.4777, 0.5, 0.8883], ["Se", "1b", 0.518, 0.5, 0.3892], ["Se", "1b", 0.7866, 0.5, 0.9986]], "relaxed_in": "r²SCAN", "starting_structure": "a guess, made by putting other elements into another crystal's structure, and relaxing or resizing it with learned potentials"}, "values": {"magnetic_order": "ferromagnetic", "kind_of_order_is_decided_in_this_method": false, "net_moment_μB_per_formula_unit": 0.51, "magnetisation_T": 0.024, "site_moments_μB": {"Sc1": 0.14, "Sc3": 0.03, "Sc5": 0.04, "Sc10": 0.11, "Sc11": 0.06, "Sc15": 0.09, "Sc16": 0.05, "Sc19": 0.13, "Sc20": 0.07, "Sc24": 0.04}, "spin_polarisation_at_fermi_level_percent": -3, "list_of_orders": [{"order": "parallel spins", "energy_meV_per_magnetic_atom": 0}, {"order": "no moments", "energy_meV_per_magnetic_atom": 3.3}]}, "ground_state": {"method": "r²SCAN", "program": "dft", "energy_above_hull_meV_per_atom": 5}, "notes_on_the_results": {"notes": ["By their coarse meshes of k-points, the list's energies can be several meV off.", "The polarisation is averaged over about 0.1 eV, and is negative since it favours the minority spin.", "The magnetic order is undecided, since the lowest states are too close to rank with confidence. One of them has no moments, and the values are for another. DFT often gives a metal weak moments that the real one lacks, so this one's may not be real.", "This is the lowest state found from ten collinear starts. The list's distances and energies, per magnetic atom, are from rougher runs with fewer k-points, on the structure relaxed from parallel spins. With the full k-points, and relaxed only where that promised a gain, the best other state lies 2.3 meV per magnetic atom higher. The atoms that count as magnetic here are 1/6 of the Sc."]}}